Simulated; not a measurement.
{"material": "I4₁/amd NbBO₄(100) on Fd-3m Ge(110)", "family": "junctions of semiconductors and insulators", "design": {"substrate": "Ge", "film": "NbBO4", "fit": 1}, "method": "One abrupt interface between two stoichiometric slabs in vacuum, at 0 K, with the film strained to the substrate. Each crystal was relaxed beforehand in r²SCAN+rVV10 in VASP. The learned potential PET-MAD ranked its faces and endings, and with D3 chose the arrangement, and but for a ferromagnet set the film's thinning and inner displacements and each slab's far face, which DFT holds as they are. r²SCAN+rVV10 in our DFT code (PAW, 480 eV, dipole correction) relaxed up to 6 Å on each side of the interface, and the same atoms of each slab alone, for up to three pairs of endings. The values are those of the pair with the highest work of separation less what its two cuts cost in the potential. Band edges are those of the unstrained bulk crystals in HSE06, plus any spin–orbit shift from r²SCAN in VASP, lined up by the atoms' potentials in each slab's middle, and followed to the interface along any field there.", "check_against_measurements": {"summary": "The valence offsets were compared with published measurements on 103 pairs, whatever face was measured, and the conduction offsets on 40, many of them derived from measured gaps. They were 0.91 and 0.93 eV off (root mean square). Half of the valence offsets were within 0.38 eV, but 19 missed by over 1 eV, and the worst by 3.9 eV. Sorted afterwards, those with a face that is said to be made neutral by a partly filled plane, or with a warning of a field, did no better than predicting no change, and those with a gap of over 6 eV were about 1.2 eV off. The work and the dipole are unchecked. About a fifth of the library was added after this comparison: most of its magnets, ordered alloys and semimetals, every crystal of over 24 atoms, and those with Pr, Nd or a noble gas.", "properties": {"valence offset": {"bar": "missed, with a mean error in a change of 0.92 eV, against a bar of 0.35 and 1.76 for predicting no change", "least_change_taken_as_resolved": "0.95 eV"}, "conduction offset": {"bar": "missed, with a mean error in a change of 0.70 eV, against a bar of 0.35 and 1.42 for predicting no change", "least_change_taken_as_resolved": "0.95 eV"}}}, "known_limit": "Our DFT code often warns that a k-mesh, which is shifted off Γ, lacks the crystal's symmetry. For 107 bulk crystals with that warning, the HSE06 gaps were within 0.1 eV of VASP's. Its effect on the slabs is untested. A slab of diamond, Si, Ge or a Si–Ge alloy has its far face, away from the interface, capped with hydrogen, which the counts of atoms include.", "warnings": ["Nothing tests whether the two crystals would react, or whether this interface could be grown. Other faces, endings or oxygen contents can give very different values."], "substrate": {"formula": "Ge", "space_group": "Fd-3m", "lattice_lengths_A": [5.658, 5.658, 5.658], "face": "(110)", "cells_in_the_ending": 1, "outer_planes_before_relaxing": "Ge₂, Ge₂ at 2.0 Å", "hse06_gap_eV": 0.67, "spin_orbit_coupling_included": true, "bare_ionisation_energy_eV": 4.73, "bare_electron_affinity_eV": 4.06}, "film": {"formula": "NbBO4", "space_group": "I4_1/amd", "lattice_lengths_A": [6.216, 6.216, 5.482], "face": "(100)", "cells_in_the_ending": 1, "outer_planes_before_relaxing": "O₂, Nb₂B₂O₄ at 1.1 Å, O₂ at 2.2 Å", "hse06_gap_eV": 4.3, "spin_orbit_coupling_included": true, "bare_ionisation_energy_eV": 8.85, "bare_electron_affinity_eV": 4.55}, "fit": "2 cells of NbBO₄(100) on 3 of Ge(110), with [001] along [001], in 67.9 Å² and 216 atoms; the film is strained by +3.2% and −3.5% in the plane and −0.5% along its normal", "values": {"valence_offset_eV": -3.79, "conduction_offset_eV": -0.16, "work_of_separation_J_per_m2": 1.3, "shortest_distance_across_A": 1.88, "interface_dipole_eV": 0.33, "alignment": "staggered (type II), with the lower conduction edge in NbBO₄ and the higher valence edge in Ge"}, "standard_errors": {}, "definitions": {"valence_offset_eV": "The film's valence edge less the substrate's.", "conduction_offset_eV": "The film's conduction edge less the substrate's.", "work_of_separation_J_per_m2": "The energy to part the interface into two relaxed slabs, with the film still strained.", "shortest_distance_across_A": "The shortest distance between an atom of the substrate and one of the film.", "interface_dipole_eV": "How far joining raises the film's levels against the substrate's, from where a common vacuum level puts them."}, "search": ["the learned potential PET-MAD, with D3's dispersion, relaxed 32 placings, and has a work of separation of 1.30 J/m² for this one", "Ge ends, before relaxing and in one cell of its face, in Ge₂, Ge₂ at 2.0 Å", "NbBO₄ ends, before relaxing and in one cell of its face, in O₂, Nb₂B₂O₄ at 1.1 Å, O₂ at 2.2 Å"], "other_endings": [], "bonding": "shortest distance across 1.88 Å (O–Ge, the film's atom first); contacts within 1.17 times their covalent radii and 0.7 Å of both atoms' shortest: O–Ge 4.4 per nm² at 1.88–1.96 Å, Nb–Ge 4.4 per nm² at 2.68–2.90 Å", "structure": {"cell_A": [[0.0, 5.658, 0.0], [-12.002, 0.0, 0.0], [0.0, 0.0, 53.76]], "symbols": "Ge Ge Ge Ge Ge Ge Ge Ge Ge Ge Ge Ge Ge Ge Ge Ge Ge Ge Ge Ge Ge Ge H H Ge Ge Ge Ge Ge Ge Ge Ge Ge Ge Ge Ge Ge Ge Ge Ge Ge Ge Ge Ge Ge Ge H H Ge Ge Ge Ge Ge Ge Ge Ge Ge Ge Ge Ge Ge Ge Ge Ge Ge Ge Ge Ge Ge Ge H H O O Nb Nb B B O O O O O O O O Nb Nb B B O O O O O O O O Nb Nb B B O O O O O O O O Nb Nb B B O O O O O O O O Nb Nb B B O O O O O O O O Nb Nb B B O O O O O O O O Nb Nb B B O O O O O O O O Nb Nb B B O O O O O O O O Nb Nb B B O O O O O O O O Nb Nb B B O O O O O O O O Nb Nb B B O O O O O O O O Nb Nb B B O O O O O O", "substrate_atoms": 72, "positions_from_the_learned_potential_A": [[-6.0, 4.23, 7.92], [-8.0, 2.85, 7.92], [-8.0, 1.42, 9.89], [-6.0, 0.0, 9.89], [-6.0, 4.25, 11.89], [-8.0, 2.83, 11.89], [-8.0, 1.41, 13.89], [-6.0, 5.66, 13.89], [-6.0, 4.24, 15.89], [-8.0, 2.83, 15.89], [-8.0, 1.41, 17.89], [-6.0, 0.0, 17.89], [-6.0, 4.24, 19.89], [-8.0, 2.83, 19.89], [-8.0, 1.41, 21.89], [-6.0, 5.66, 21.89], [-6.02, 4.25, 23.92], [-8.0, 2.81, 23.92], [-8.0, 1.49, 25.99], [-5.99, 0.09, 25.87], [-5.82, 4.3, 27.81], [-7.99, 3.02, 27.95], [-6.0, 5.14, 6.67], [-7.99, 1.94, 6.68], [-2.0, 4.23, 7.92], [-4.0, 2.85, 7.92], [-4.0, 1.42, 9.89], [-2.0, 0.0, 9.89], [-2.0, 4.25, 11.89], [-4.0, 2.83, 11.89], [-4.0, 1.41, 13.89], [-2.0, 5.66, 13.89], [-2.0, 4.24, 15.89], [-4.0, 2.83, 15.89], [-4.0, 1.41, 17.89], [-2.0, 0.0, 17.89], [-2.0, 4.24, 19.89], [-4.0, 2.83, 19.89], [-4.0, 1.41, 21.89], [-2.0, 5.66, 21.89], [-2.0, 4.24, 23.88], [-4.0, 2.84, 23.89], [-3.97, 1.4, 25.86], [-2.0, 5.6, 25.9], [-2.0, 3.93, 27.78], [-4.11, 2.54, 27.98], [-2.0, 5.14, 6.67], [-3.99, 1.94, 6.68], [-10.0, 4.23, 7.92], [-12.0, 2.85, 7.92], [-12.0, 1.42, 9.89], [-10.0, 0.0, 9.89], [-10.0, 4.25, 11.89], [-12.0, 2.83, 11.89], [0.0, 1.41, 13.89], [-10.0, 5.66, 13.89], [-10.0, 4.24, 15.89], [0.0, 2.83, 15.89], [0.0, 1.41, 17.89], [-10.0, 0.0, 17.89], [-10.0, 4.24, 19.89], [0.0, 2.83, 19.89], [0.0, 1.41, 21.89], [-10.0, 5.66, 21.89], [-9.99, 4.25, 23.92], [-0.0, 2.84, 23.89], [-0.03, 1.4, 25.86], [-10.01, 0.09, 25.87], [-10.17, 4.3, 27.82], [-11.88, 2.54, 27.99], [-10.0, 5.14, 6.67], [-11.99, 1.94, 6.68], [-10.98, 1.88, 47.09], [-1.98, 2.66, 47.09], [-1.98, 4.29, 45.97], [-10.98, 0.25, 45.97], [-10.98, 2.94, 46.15], [-1.98, 1.6, 46.15], [-0.04, 3.99, 46.16], [-0.92, 0.55, 46.16], [-9.92, 3.99, 46.16], [-9.04, 0.55, 46.17], [-1.98, 2.5, 44.87], [-10.98, 2.04, 44.87], [-1.98, 4.8, 44.04], [-10.98, 5.39, 44.04], [-10.98, 1.57, 42.92], [-1.98, 2.97, 42.92], [-1.98, 0.12, 42.92], [-10.98, 4.41, 42.92], [-9.07, 1.11, 42.92], [-9.9, 3.43, 42.91], [-0.89, 1.1, 42.92], [-0.07, 3.43, 42.92], [-10.97, 5.37, 41.81], [-2.0, 4.83, 41.81], [-11.0, 2.0, 40.95], [-1.96, 2.54, 40.95], [-1.98, 4.39, 39.84], [-10.98, 0.15, 39.83], [-10.98, 2.96, 39.83], [-1.98, 1.58, 39.83], [-0.06, 3.95, 39.83], [-0.9, 0.59, 39.83], [-9.89, 3.94, 39.84], [-9.07, 0.6, 39.84], [-1.97, 2.54, 38.72], [-11.0, 2.0, 38.72], [-2.0, 4.83, 37.86], [-10.96, 5.37, 37.86], [-10.98, 1.56, 36.74], [-1.98, 2.98, 36.74], [-1.98, 0.13, 36.74], [-10.98, 4.41, 36.74], [-9.06, 1.12, 36.74], [-9.9, 3.42, 36.74], [-0.89, 1.11, 36.75], [-0.07, 3.42, 36.75], [-10.97, 5.37, 35.63], [-2.0, 4.83, 35.63], [-11.0, 2.0, 34.77], [-1.96, 2.54, 34.76], [-1.98, 4.4, 33.69], [-10.97, 0.14, 33.67], [-10.99, 2.95, 33.65], [-1.98, 1.56, 33.7], [-0.07, 3.95, 33.63], [-0.9, 0.58, 33.67], [-9.9, 3.94, 33.64], [-9.07, 0.59, 33.67], [-1.98, 2.52, 32.57], [-11.0, 1.97, 32.54], [-1.99, 4.82, 31.69], [-10.99, 5.38, 31.63], [-10.98, 1.54, 30.58], [-1.98, 2.95, 30.68], [-1.98, 0.09, 30.55], [-10.97, 4.4, 30.56], [-9.07, 1.15, 30.52], [-9.93, 3.38, 30.6], [-0.91, 1.08, 30.54], [-0.08, 3.41, 30.63], [-10.87, 5.23, 29.36], [-7.99, 4.85, 29.52], [-4.98, 1.88, 47.09], [-7.98, 2.66, 47.09], [-7.98, 4.29, 45.97], [-4.98, 0.25, 45.97], [-4.98, 2.94, 46.15], [-7.98, 1.6, 46.15], [-6.04, 3.99, 46.16], [-6.92, 0.55, 46.16], [-3.92, 3.99, 46.16], [-3.04, 0.55, 46.17], [-7.98, 2.5, 44.87], [-4.98, 2.04, 44.87], [-7.99, 4.8, 44.04], [-4.98, 5.39, 44.04], [-4.98, 1.57, 42.92], [-7.98, 2.97, 42.92], [-7.99, 0.12, 42.92], [-4.98, 4.41, 42.92], [-3.07, 1.11, 42.92], [-3.9, 3.43, 42.91], [-6.89, 1.1, 42.92], [-6.07, 3.43, 42.92], [-4.97, 5.37, 41.81], [-8.0, 4.83, 41.81], [-5.0, 2.0, 40.95], [-7.96, 2.54, 40.95], [-7.98, 4.39, 39.84], [-4.98, 0.15, 39.83], [-4.98, 2.96, 39.83], [-7.98, 1.58, 39.83], [-6.06, 3.95, 39.83], [-6.9, 0.59, 39.83], [-3.89, 3.94, 39.84], [-3.07, 0.6, 39.84], [-7.97, 2.54, 38.72], [-5.0, 2.0, 38.72], [-8.0, 4.83, 37.86], [-4.96, 5.37, 37.86], [-4.98, 1.56, 36.74], [-7.98, 2.98, 36.74], [-7.98, 0.13, 36.74], [-4.98, 4.41, 36.74], [-3.06, 1.12, 36.74], [-3.9, 3.42, 36.74], [-6.89, 1.11, 36.75], [-6.07, 3.42, 36.75], [-4.97, 5.37, 35.63], [-8.0, 4.83, 35.63], [-5.0, 2.0, 34.77], [-7.96, 2.54, 34.76], [-7.98, 4.38, 33.68], [-4.99, 0.14, 33.67], [-4.98, 2.95, 33.65], [-7.98, 1.58, 33.67], [-6.06, 3.95, 33.63], [-6.89, 0.58, 33.67], [-3.89, 3.94, 33.64], [-3.07, 0.59, 33.67], [-7.98, 2.52, 32.56], [-4.97, 1.97, 32.54], [-7.99, 4.87, 31.73], [-4.98, 5.38, 31.63], [-4.99, 1.54, 30.58], [-7.98, 3.06, 30.62], [-7.99, 0.13, 30.55], [-5.0, 4.4, 30.56], [-3.06, 1.09, 30.53], [-3.88, 3.41, 30.62], [-6.89, 1.15, 30.52], [-6.03, 3.38, 30.6], [-5.1, 5.23, 29.35], [-1.98, 4.77, 29.46]], "relaxed_positions_A": [[-6.0, 4.23, 7.92], [-8.0, 2.85, 7.92], [-8.0, 1.42, 9.89], [-6.0, 0.0, 9.89], [-6.0, 4.25, 11.89], [-8.0, 2.83, 11.89], [-8.0, 1.41, 13.89], [-6.0, 5.66, 13.89], [-6.0, 4.24, 15.89], [-8.0, 2.83, 15.89], [-8.0, 1.41, 17.89], [-6.0, 0.0, 17.89], [-6.0, 4.24, 19.89], [-8.0, 2.83, 19.89], [-8.0, 1.41, 21.89], [-6.0, 5.66, 21.89], [-6.01, 4.24, 23.91], [-8.0, 2.82, 23.9], [-8.0, 1.51, 25.97], [-6.0, 0.09, 25.84], [-5.83, 4.32, 27.78], [-7.99, 3.06, 27.91], [-6.0, 5.14, 6.67], [-7.99, 1.94, 6.68], [-2.0, 4.23, 7.92], [-4.0, 2.85, 7.92], [-4.0, 1.42, 9.89], [-2.0, 0.0, 9.89], [-2.0, 4.25, 11.89], [-4.0, 2.83, 11.89], [-4.0, 1.41, 13.89], [-2.0, 5.66, 13.89], [-2.0, 4.24, 15.89], [-4.0, 2.83, 15.89], [-4.0, 1.41, 17.89], [-2.0, 0.0, 17.89], [-2.0, 4.24, 19.89], [-4.0, 2.83, 19.89], [-4.0, 1.41, 21.89], [-2.0, 5.66, 21.89], [-2.0, 4.23, 23.88], [-3.98, 2.83, 23.88], [-3.97, 1.39, 25.85], [-2.0, 5.57, 25.91], [-1.99, 3.88, 27.81], [-4.16, 2.56, 27.96], [-2.0, 5.14, 6.67], [-3.99, 1.94, 6.68], [-10.0, 4.23, 7.92], [-12.0, 2.85, 7.92], [-12.0, 1.42, 9.89], [-10.0, 0.0, 9.89], [-10.0, 4.25, 11.89], [-12.0, 2.83, 11.89], [0.0, 1.41, 13.89], [-10.0, 5.66, 13.89], [-10.0, 4.24, 15.89], [0.0, 2.83, 15.89], [0.0, 1.41, 17.89], [-10.0, 0.0, 17.89], [-10.0, 4.24, 19.89], [0.0, 2.83, 19.89], [0.0, 1.41, 21.89], [-10.0, 5.66, 21.89], [-9.99, 4.24, 23.91], [-0.01, 2.83, 23.88], [-0.02, 1.39, 25.85], [-10.0, 0.09, 25.84], [-10.16, 4.32, 27.78], [-11.82, 2.56, 27.96], [-10.0, 5.14, 6.67], [-11.99, 1.94, 6.68], [-10.99, 1.89, 47.08], [-1.98, 2.67, 47.08], [-1.99, 4.3, 45.97], [-10.99, 0.26, 45.97], [-10.99, 2.95, 46.15], [-1.98, 1.62, 46.15], [-0.04, 4.01, 46.16], [-0.92, 0.56, 46.16], [-9.93, 4.0, 46.16], [-9.05, 0.56, 46.16], [-1.99, 2.51, 44.87], [-10.99, 2.06, 44.87], [-1.99, 4.82, 44.04], [-10.99, 5.41, 44.03], [-10.99, 1.59, 42.92], [-1.98, 2.98, 42.92], [-1.99, 0.14, 42.92], [-10.98, 4.43, 42.91], [-9.07, 1.13, 42.91], [-9.9, 3.44, 42.91], [-0.9, 1.12, 42.91], [-0.07, 3.45, 42.91], [-10.97, 5.38, 41.81], [-2.0, 4.84, 41.81], [-11.01, 2.01, 40.94], [-1.97, 2.55, 40.94], [-1.99, 4.41, 39.83], [-10.99, 0.16, 39.83], [-10.99, 2.97, 39.83], [-1.98, 1.6, 39.83], [-0.06, 3.97, 39.83], [-0.91, 0.6, 39.83], [-9.89, 3.96, 39.83], [-9.08, 0.61, 39.84], [-1.97, 2.56, 38.72], [-11.0, 2.01, 38.72], [-2.01, 4.84, 37.85], [-10.97, 5.38, 37.85], [-10.99, 1.58, 36.74], [-1.99, 2.99, 36.74], [-1.99, 0.14, 36.74], [-10.98, 4.43, 36.74], [-9.06, 1.14, 36.74], [-9.91, 3.43, 36.74], [-0.89, 1.13, 36.74], [-0.08, 3.44, 36.74], [-10.97, 5.38, 35.63], [-2.0, 4.84, 35.63], [-11.01, 2.01, 34.76], [-1.97, 2.55, 34.76], [-1.99, 4.42, 33.67], [-10.98, 0.15, 33.64], [-11.0, 2.96, 33.64], [-1.98, 1.57, 33.69], [-0.08, 3.96, 33.64], [-0.9, 0.6, 33.67], [-9.91, 3.95, 33.63], [-9.08, 0.61, 33.67], [-1.99, 2.53, 32.56], [-11.01, 1.98, 32.54], [-1.99, 4.85, 31.7], [-10.99, 5.38, 31.63], [-10.98, 1.53, 30.54], [-1.99, 2.97, 30.68], [-1.99, 0.11, 30.53], [-10.98, 4.4, 30.54], [-9.08, 1.16, 30.48], [-9.94, 3.38, 30.57], [-0.91, 1.1, 30.5], [-0.1, 3.42, 30.61], [-10.88, 5.24, 29.35], [-7.99, 4.85, 29.51], [-4.99, 1.89, 47.08], [-7.99, 2.67, 47.08], [-7.99, 4.3, 45.97], [-4.99, 0.26, 45.97], [-4.99, 2.95, 46.15], [-7.99, 1.62, 46.15], [-6.05, 4.01, 46.16], [-6.93, 0.56, 46.16], [-3.93, 4.0, 46.16], [-3.05, 0.56, 46.16], [-7.99, 2.51, 44.87], [-4.99, 2.06, 44.87], [-7.99, 4.82, 44.04], [-4.98, 5.41, 44.03], [-4.99, 1.59, 42.92], [-7.99, 2.98, 42.92], [-7.99, 0.14, 42.92], [-4.98, 4.43, 42.91], [-3.07, 1.13, 42.91], [-3.9, 3.44, 42.91], [-6.9, 1.12, 42.91], [-6.07, 3.45, 42.91], [-4.97, 5.38, 41.81], [-8.0, 4.84, 41.81], [-5.01, 2.01, 40.94], [-7.97, 2.55, 40.94], [-7.99, 4.41, 39.83], [-4.99, 0.16, 39.83], [-4.99, 2.97, 39.83], [-7.98, 1.6, 39.83], [-6.06, 3.97, 39.83], [-6.91, 0.6, 39.83], [-3.89, 3.96, 39.83], [-3.08, 0.61, 39.84], [-7.97, 2.56, 38.72], [-5.0, 2.01, 38.72], [-8.01, 4.84, 37.85], [-4.97, 5.38, 37.85], [-4.99, 1.58, 36.74], [-7.99, 2.99, 36.74], [-7.99, 0.14, 36.74], [-4.98, 4.43, 36.74], [-3.06, 1.14, 36.74], [-3.91, 3.43, 36.74], [-6.89, 1.13, 36.74], [-6.08, 3.44, 36.74], [-4.97, 5.38, 35.63], [-8.0, 4.84, 35.63], [-5.01, 2.01, 34.76], [-7.97, 2.55, 34.76], [-7.99, 4.4, 33.65], [-5.0, 0.15, 33.64], [-4.99, 2.96, 33.64], [-7.98, 1.59, 33.66], [-6.06, 3.96, 33.63], [-6.9, 0.6, 33.67], [-3.89, 3.95, 33.64], [-3.07, 0.6, 33.68], [-7.99, 2.53, 32.55], [-4.97, 1.98, 32.54], [-7.99, 4.9, 31.72], [-4.98, 5.38, 31.62], [-5.0, 1.53, 30.54], [-7.99, 3.08, 30.59], [-7.99, 0.16, 30.52], [-5.0, 4.4, 30.54], [-3.06, 1.1, 30.5], [-3.88, 3.42, 30.61], [-6.9, 1.16, 30.48], [-6.04, 3.39, 30.57], [-5.09, 5.24, 29.34], [-1.99, 4.76, 29.47]], "largest_force_eV_per_A": 0.058}, "run_times": ["structure search with the learned potential PET-MAD and D3 (216 atoms): 751 s on 16 vCPUs (AMD EPYC).", "r²SCAN+rVV10 potentials and edges of a bulk crystal in our DFT code, 2 runs (2 to 12 atoms): 3 to 6 s each on 16 vCPUs (AMD EPYC).", "HSE06 band edges of a bulk crystal in our DFT code, 2 runs (2 to 12 atoms): 4 to 11 s each on 16 vCPUs (AMD EPYC).", "r²SCAN+rVV10 relaxation of a slab in our DFT code, 3 runs (72 to 216 atoms): 95 to 2,829 s each on 16 vCPUs (AMD EPYC, Intel Xeon).", "r²SCAN+rVV10 single point of a slab in our DFT code, 3 runs (72 to 216 atoms): 41 to 210 s each on 16 vCPUs (AMD EPYC, Intel Xeon)."]}